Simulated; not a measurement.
{"material": "amorphous Ge₃₁Si₇S₆₂", "family": "chalcogenide glasses", "design": {"Ge": 31, "As": 0, "Sb": 0, "Si": 7, "Ga": 0, "chalcogens": {"S": 100}}, "nominal_atomic_percent": {"Ge": 31, "Si": 7, "S": 62.0}, "method": "One small cell of this glass, which a learned potential quenched from the melt. r²SCAN-D3 in the DFT code relaxed the atoms without spin, in a cell whose volume the potential had set, and HSE06 was run on the result. A gap lies between a cell's highest filled and lowest empty levels at Γ. The gap without tail states leaves about four orbitals per hundred atoms out of each band. The formation energy is from the elements' crystals, with no correction. The quench is many orders of magnitude faster than any real melt's, and the glass has no hydrogen or pores, so a deposited film may be denser or lighter. This composition may crystallise or unmix when it is really melted. In tests r²SCAN-D3 lowered the potential's resting cells by 20 to 75 meV/atom, so the potential's structures are approximate.", "check_against_measurements": "None of these values has been checked against measurements.", "atoms_in_the_cell": {"Ge": 25, "S": 50, "Si": 5}, "shows_crystalline_order": false, "formation_energy_ev_per_atom": -0.336, "r2scan_gap_ev": 1.309, "r2scan_gap_without_tail_states_ev": 1.991, "hse06_gap_ev": 1.825, "hse06_gap_without_tail_states_ev": 2.618, "relaxation": {"converged": true, "steps": 18, "energy_change_ev": -1.266, "largest_force_left_ev_per_angstrom": 0.048}, "structure_from_the_learned_potential": {"cubic_cell_side_angstrom": 12.96, "positions_angstrom": {"Ge": [[0.665, 6.852, 12.495], [0.387, 4.163, 9.589], [9.989, 7.024, 5.518], [1.24, 1.19, 3.838], [1.047, 4.262, 2.093], [7.962, 8.446, 12.477], [6.473, 9.686, 2.426], [5.889, 11.757, 7.118], [6.638, 4.246, 1.002], [0.379, 9.504, 1.749], [4.759, 9.643, 9.93], [11.888, 8.264, 7.464], [12.449, 1.076, 6.705], [8.483, 8.956, 8.828], [6.215, 12.76, 9.312], [3.472, 4.886, 12.512], [5.675, 9.183, 5.721], [3.635, 4.52, 8.519], [8.027, 3.94, 6.008], [7.506, 11.857, 12.3], [0.865, 3.971, 5.589], [8.094, 7.049, 7.121], [9.07, 12.168, 2.628], [8.408, 6.725, 2.519], [2.003, 7.782, 9.247]], "S": [[12.664, 5.085, 0.487], [9.173, 6.812, 0.431], [8.852, 1.369, 3.512], [5.478, 1.896, 8.888], [4.274, 10.137, 7.255], [12.93, 11.491, 10.482], [5.086, 0.384, 5.75], [3.963, 6.772, 9.018], [1.456, 4.996, 7.548], [8.338, 8.801, 3.321], [10.785, 8.895, 9.304], [2.453, 2.481, 5.182], [1.112, 8.729, 7.402], [6.107, 7.061, 6.05], [4.629, 11.916, 10.592], [3.141, 3.732, 1.453], [0.299, 6.584, 10.233], [12.928, 2.319, 2.402], [2.509, 10.165, 1.013], [8.145, 5.048, 8.075], [2.555, 3.839, 10.681], [9.184, 0.357, 0.428], [5.937, 8.758, 0.454], [2.518, 9.5, 10.5], [6.414, 5.693, 2.697], [12.937, 12.702, 4.99], [10.06, 5.745, 3.664], [0.893, 5.52, 3.962], [11.484, 6.123, 7.001], [10.965, 9.071, 5.584], [8.238, 12.603, 10.151], [10.912, 0.169, 8.063], [6.707, 11.877, 2.401], [8.188, 1.754, 6.839], [1.083, 1.156, 8.3], [6.082, 2.128, 1.49], [7.576, 7.583, 10.465], [4.698, 9.269, 3.732], [2.844, 6.991, 12.929], [2.182, 0.446, 12.437], [5.685, 5.013, 12.092], [8.825, 3.735, 0.825], [7.419, 10.568, 5.969], [12.634, 12.081, 1.074], [11.802, 3.064, 5.94], [11.962, 1.477, 11.272], [5.682, 3.74, 5.864], [9.208, 10.24, 12.471], [12.49, 8.734, 12.703], [2.865, 0.005, 2.851]], "Si": [[8.204, 1.875, 1.595], [1.865, 12.149, 1.159], [6.086, 1.926, 6.829], [0.173, 12.852, 12.078], [12.448, 0.36, 9.503]]}}, "structure_relaxed_by_dft": {"cubic_cell_side_angstrom": 12.96, "positions_angstrom": {"Ge": [[0.735, 6.783, 12.552], [0.58, 4.192, 9.591], [10.033, 7.098, 5.426], [1.152, 1.16, 3.986], [1.126, 4.156, 2.137], [7.974, 8.584, 12.441], [6.537, 9.769, 2.49], [5.762, 11.716, 7.117], [6.768, 4.159, 0.981], [0.288, 9.553, 1.888], [4.604, 9.925, 10.145], [11.813, 8.371, 7.424], [12.381, 1.226, 6.861], [8.715, 8.171, 8.791], [6.002, 12.914, 9.236], [3.503, 4.771, 12.511], [5.738, 9.109, 5.796], [3.864, 4.738, 8.433], [8.014, 3.591, 5.505], [7.416, 11.959, 12.206], [0.93, 4.027, 5.667], [8.084, 6.68, 6.865], [9.309, 12.095, 2.482], [8.513, 6.761, 2.372], [1.93, 7.988, 9.391]], "S": [[12.826, 4.888, 0.424], [9.135, 6.845, 0.243], [9.347, 1.397, 3.276], [5.339, 1.997, 8.635], [4.242, 10.031, 7.232], [12.67, 11.613, 10.605], [4.975, 0.164, 5.623], [3.853, 6.962, 9.107], [1.606, 5.161, 7.499], [8.39, 8.769, 3.286], [10.653, 9.056, 9.285], [2.405, 2.424, 5.316], [0.974, 8.939, 7.556], [6.002, 6.952, 6.156], [4.277, 12.189, 10.403], [3.2, 3.639, 1.462], [0.311, 6.592, 10.288], [12.886, 2.32, 2.527], [2.486, 10.097, 1.15], [8.2, 4.728, 7.739], [2.735, 3.731, 10.623], [9.206, 0.278, 0.286], [5.977, 8.887, 0.47], [2.364, 9.654, 10.703], [6.589, 5.661, 2.637], [12.738, 12.801, 5.165], [10.298, 5.976, 3.511], [1.014, 5.5, 3.961], [11.414, 6.23, 7.025], [10.907, 9.185, 5.56], [8.009, 12.678, 10.039], [10.784, 0.494, 8.22], [6.919, 11.893, 2.648], [8.053, 1.479, 6.555], [1.03, 1.245, 8.438], [6.279, 2.083, 1.587], [7.316, 7.763, 10.389], [4.769, 9.322, 3.795], [2.91, 6.898, 12.883], [2.169, 0.413, 12.679], [5.684, 4.805, 12.07], [8.905, 3.737, 0.535], [7.469, 10.399, 6.337], [12.595, 12.028, 1.214], [11.842, 3.234, 6.065], [12.145, 1.7, 11.458], [5.588, 3.546, 5.498], [9.21, 10.324, 12.262], [12.452, 8.522, 12.919], [2.67, 12.737, 3.176]], "Si": [[8.427, 1.87, 1.475], [1.85, 12.065, 1.351], [5.979, 1.812, 6.578], [0.146, 12.909, 12.227], [12.349, 0.527, 9.656]]}}, "run_times": ["a learned potential's quench at 0.5 K/ps in LAMMPS, 4 melts to a run, 4 runs (400 atoms): 4,665 to 4,936 s each on 4 vCPUs (AMD EPYC, Intel Xeon).", "a learned potential's quench of 6 small cells in LAMMPS (81 atoms): 266 s on 4 vCPUs (Intel Xeon).", "r²SCAN-D3 relaxation, 6 runs (80 to 81 atoms): 86 to 373 s each on 16 vCPUs (AMD EPYC, Intel Xeon).", "r²SCAN-D3 single point, 6 runs (80 to 81 atoms): 7 to 14 s each on 16 vCPUs (AMD EPYC).", "HSE06 single point, 6 runs (80 to 81 atoms): 17 to 62 s each on 16 vCPUs (AMD EPYC, Intel Xeon)."]}